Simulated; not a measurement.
{"material": "Amm2 BaTiO₃(010) on P4₂/mnm RuIn₃(101)", "family": "junctions of semiconductors and insulators", "design": {"substrate": "RuIn3", "film": "BaTiO3 Amm2", "fit": 1}, "method": "One abrupt interface between two stoichiometric slabs in vacuum, at 0 K, with the film strained to the substrate. Indices are on the axes of each space group's standard setting. Each crystal was relaxed beforehand in r²SCAN+rVV10 in VASP. The learned potential PET-MAD ranked its faces and endings, and with D3 chose the arrangement, and but for magnetic metals and some other magnets set the film's thinning and inner displacements and each slab's far face, which DFT holds as they are. r²SCAN+rVV10 in our DFT code (PAW, 480 eV, dipole correction) relaxed up to 6 Å on each side of the interface, and the same atoms of each slab alone, for up to three pairs of endings. The values are those of the pair with the highest work of separation less the cost of its two cuts, which is the potential's less what the bare slabs gain in DFT. Band edges are those of the unstrained bulk crystals in HSE06, plus any spin–orbit shift from r²SCAN in VASP, lined up by the atoms' potentials in each slab's middle, and followed to the interface along any field there.", "check_against_measurements": {"summary": "The valence offsets were compared with published measurements on 103 pairs, whatever face was measured, and the conduction offsets on 40, many of them derived from measured gaps. They were 0.91 and 0.93 eV off (root mean square). Half of the valence offsets were within 0.38 eV, but 19 missed by over 1 eV, and the worst by 3.9 eV. Sorted afterwards, those with a face that is said to be made neutral by a partly filled plane, or with a warning of a field, did no better than predicting no change, and those with a gap of over 6 eV were about 1.2 eV off. The work and the dipole are unchecked. About a fifth of the library was added after this comparison: most of its magnets, ordered alloys and semimetals, every crystal of over 24 atoms, and those with Pr, Nd or a noble gas.", "properties": {"valence offset": {"bar": "missed, with a mean error in a change of 0.92 eV, against a bar of 0.35 and 1.76 for predicting no change", "least_change_taken_as_resolved": "0.95 eV"}, "conduction offset": {"bar": "missed, with a mean error in a change of 0.70 eV, against a bar of 0.35 and 1.42 for predicting no change", "least_change_taken_as_resolved": "0.95 eV"}}}, "warnings": ["Nothing tests how far the two crystals would react in time, or whether this interface could be grown. Other faces, endings or oxygen contents can give very different values."], "caution": "Some of these results are doubtful; see the notes after them.", "substrate": {"formula": "RuIn3", "space_group": "P4_2/mnm", "lattice_lengths_A": [7.008, 7.008, 7.279], "face": "(101)", "cells_in_the_ending": 1, "outer_planes_before_relaxing": "In, In₂ at 0.5 Å, Ru₂ at 1.7 Å, In₂ at 2.1 Å (the cut goes through a plane of In₂, and leaves it partly filled, with In)", "on_the_relaxed_bare_face": "each element's outermost atom lies at a depth of 0.0 Å for In and 1.5 Å for Ru", "hse06_gap_eV": 0.56, "r2scan_rvv10_gap_without_spin_orbit_coupling_eV": 0.38, "spin_orbit_coupling_included": true, "bare_ionisation_energy_eV": 4.57, "bare_electron_affinity_eV": 4.01}, "film": {"formula": "BaTiO3", "space_group": "Amm2", "lattice_lengths_A": [3.972, 5.668, 5.683], "face": "(010)", "cells_in_the_ending": 1, "outer_planes_before_relaxing": "O, BaTiO at 1.4 Å, O₂ at 2.8 Å (the cut goes through a plane of O₂, and leaves it partly filled, with O)", "on_the_relaxed_bare_face": "each element's outermost atom lies at a depth of 0.0 Å for O, 1.0 Å for Ba and 1.2 Å for Ti", "note": "The lattice lengths are the unstrained crystal's, and the bare levels the strained film's.", "hse06_gap_eV": 3.52, "r2scan_rvv10_gap_without_spin_orbit_coupling_eV": 2.44, "spin_orbit_coupling_included": true, "bare_ionisation_energy_eV": 6.98, "bare_electron_affinity_eV": 3.46}, "fit": "3 cells of BaTiO₃(010) on 1 of RuIn₃(101), with [10-1] along [010], in 70.8 Å² and 185 atoms; the film is strained by +3.6% and +0.9% in the plane and −0.7% along its normal", "values": {"valence_offset_eV": -3.3, "conduction_offset_eV": -0.34, "work_of_separation_J_per_m2": 0.85, "shortest_distance_across_A": 2.2, "interface_dipole_eV": -0.89, "alignment": "staggered (type II), with the lower conduction edge in BaTiO₃ and the higher valence edge in RuIn₃"}, "standard_errors": {"valence_offset_eV": 0.21, "conduction_offset_eV": 0.21, "interface_dipole_eV": 0.21, "shortest_distance_across_A": 0.05}, "definitions": {"valence_offset_eV": "The film's valence edge less the substrate's.", "conduction_offset_eV": "The film's conduction edge less the substrate's.", "work_of_separation_J_per_m2": "The energy to part the interface into two relaxed slabs, with the film still strained.", "shortest_distance_across_A": "The shortest distance between an atom of the substrate and one of the film.", "interface_dipole_eV": "How far joining raises the film's levels against the substrate's, from where a common vacuum level puts them.", "standard_errors": "Rough allowances for tied endings, a field in a slab, charge in r²SCAN's bands or a semimetal's gap on the k-mesh. They aren't statistical, and leave out the method's own error."}, "search": ["the learned potential PET-MAD, with D3's dispersion, relaxed 96 placings of 3 pairs of endings, and has a work of separation of 0.90 J/m² for this one", "RuIn₃ ends, before relaxing and in one cell of its face, in In, In₂ at 0.5 Å, Ru₂ at 1.7 Å, In₂ at 2.1 Å (the cut goes through a plane of In₂, and leaves it partly filled, with In)", "BaTiO₃ ends, before relaxing and in one cell of its face, in O, BaTiO at 1.4 Å, O₂ at 2.8 Å (the cut goes through a plane of O₂, and leaves it partly filled, with O)"], "other_endings": ["in the same DFT with RuIn₃ ending in In, In₂ at 0.4 Å, Ru₂ at 0.8 Å, In₂ at 2.0 Å (the cut goes through a plane of In₂, and leaves it partly filled, with In), which ranks 0.03 J/m² behind: valence offset −3.39 eV, conduction offset −0.43 eV, dipole −0.75 eV and work of separation 0.85 J/m², with a bare ionisation energy of 4.34 eV for RuIn₃ and O–Ru nearest across (its joined cell's furthest atom, of In, moved 0.52 Å; less sure, for charge in r²SCAN's own bands and states deep in a bare slab's gap)", "in the same DFT with RuIn₃ ending in In, In at 0.5 Å, In at 1.1 Å, Ru₂ at 2.3 Å (the cut goes through a plane of In₂, and leaves it partly filled, with In), which ranks 0.06 J/m² behind: valence offset −3.25 eV, conduction offset −0.29 eV, dipole −0.72 eV and work of separation 0.72 J/m², with a bare ionisation energy of 4.45 eV for RuIn₃ and O–In nearest across (its joined cell's furthest atom, of In, moved 0.95 Å; less sure, for charge in r²SCAN's own bands and states deep in a bare slab's gap)", "another pair of endings ties with the first, in this ranking or in the potential's alone, so its values could have come first"], "bonding": "shortest distance across 2.20 Å (O–In, the film's atom first); contacts within 1.17 times their covalent radii and 0.7 Å of both atoms' shortest: O–In 2.8 per nm² at 2.20–2.24 Å, Ti–In 1.4 per nm² at 3.16 Å, Ba–In 1.4 per nm² at 3.50 Å, Ba–Ru 1.4 per nm² at 3.79 Å", "structure": {"cell_A": [[7.008, 0.0, 0.0], [0.0, 10.104, 0.0], [0.0, 0.0, 60.48]], "symbols": "In In In Ru Ru In In In In In In Ru Ru In In In In In In Ru Ru In In In In In In Ru Ru In In In In In In Ru Ru In In In In In In Ru Ru In In In In In In Ru Ru In In In In In In Ru Ru In In In In In In Ru Ru In In In In In In Ru Ru In In In O Ba Ti O O O Ba Ti O O O Ba Ti O O O Ba Ti O O O Ba Ti O O O Ba Ti O O O Ba Ti O O O Ba Ti O O O Ba Ti O O O Ba Ti O O O Ba Ti O O O Ba Ti O O O Ba Ti O O O Ba Ti O O O Ba Ti O O O Ba Ti O O O Ba Ti O O O Ba Ti O O O Ba Ti O O O Ba Ti O O O Ba Ti O O", "substrate_atoms": 80, "positions_from_the_learned_potential_A": [[3.63, 2.98, 7.7], [4.43, 6.13, 8.02], [6.03, 0.99, 7.94], [1.07, 0.02, 9.37], [2.44, 4.94, 9.31], [1.06, 2.72, 9.54], [2.29, 7.78, 9.52], [3.54, 0.64, 9.87], [6.98, 5.75, 9.71], [6.0, 8.73, 10.29], [4.6, 3.76, 10.54], [5.91, 1.49, 10.82], [4.61, 6.53, 10.78], [2.35, 5.33, 11.95], [1.09, 0.24, 11.99], [3.52, 8.26, 12.45], [0.01, 3.19, 12.5], [4.59, 1.06, 13.03], [5.92, 6.11, 13.03], [1.09, 4.87, 14.22], [2.41, 9.92, 14.22], [1.09, 7.62, 14.6], [2.42, 2.57, 14.6], [3.5, 5.63, 15.01], [0.0, 0.58, 15.01], [5.92, 3.63, 15.42], [4.59, 8.68, 15.42], [5.92, 6.38, 15.79], [4.6, 1.33, 15.79], [2.42, 0.09, 16.99], [1.09, 5.14, 16.99], [3.5, 3.01, 17.53], [0.0, 8.06, 17.53], [4.59, 5.92, 18.08], [5.92, 0.87, 18.08], [1.09, 9.73, 19.27], [2.41, 4.68, 19.27], [1.09, 2.38, 19.65], [2.42, 7.43, 19.65], [3.5, 0.38, 20.06], [0.0, 5.44, 20.06], [5.92, 8.49, 20.47], [4.59, 3.44, 20.47], [5.92, 1.14, 20.84], [4.6, 6.19, 20.84], [2.42, 4.95, 22.03], [1.09, 10.0, 22.03], [3.5, 7.87, 22.58], [0.0, 2.81, 22.58], [4.59, 0.68, 23.13], [5.92, 5.73, 23.13], [1.09, 4.49, 24.32], [2.41, 9.54, 24.32], [1.09, 7.24, 24.69], [2.42, 2.19, 24.69], [3.5, 5.24, 25.1], [0.0, 0.19, 25.1], [5.92, 3.25, 25.51], [4.59, 8.3, 25.51], [5.92, 6.0, 25.89], [4.6, 0.95, 25.89], [2.43, 9.8, 27.14], [1.07, 4.76, 27.09], [3.5, 2.64, 27.58], [0.05, 7.67, 27.67], [4.58, 5.59, 28.11], [5.85, 0.46, 28.17], [1.12, 9.4, 29.42], [2.4, 4.32, 29.3], [1.11, 2.02, 29.55], [2.48, 7.18, 29.83], [3.45, 0.05, 30.51], [0.03, 5.16, 30.21], [5.79, 8.13, 30.6], [4.52, 3.06, 30.51], [5.91, 0.83, 30.79], [4.58, 5.81, 30.7], [2.47, 4.85, 32.07], [0.79, 9.68, 32.19], [6.97, 2.79, 32.24], [2.82, 0.48, 52.78], [5.13, 1.27, 51.75], [1.78, 1.07, 51.52], [2.75, 3.1, 51.58], [2.76, 0.51, 50.11], [0.36, 2.27, 50.32], [2.79, 2.92, 48.79], [6.34, 2.8, 48.85], [5.18, 1.37, 48.85], [0.43, 2.2, 47.43], [2.77, 0.52, 47.41], [5.16, 1.21, 46.01], [1.68, 1.11, 46.01], [2.84, 3.05, 46.01], [2.77, 0.52, 44.62], [0.43, 2.2, 44.59], [2.82, 2.9, 43.2], [6.35, 2.79, 43.2], [5.18, 1.37, 43.2], [0.43, 2.2, 41.8], [2.77, 0.52, 41.78], [5.16, 1.21, 40.38], [1.68, 1.11, 40.38], [2.84, 3.05, 40.38], [2.78, 0.48, 38.98], [0.42, 2.16, 38.89], [2.76, 2.92, 37.62], [6.25, 2.79, 37.54], [5.13, 1.35, 37.5], [0.36, 2.32, 36.08], [2.69, 0.47, 36.18], [4.91, 1.19, 34.5], [1.57, 1.13, 34.91], [2.8, 2.99, 34.85], [2.41, 0.38, 33.44], [0.48, 7.22, 52.78], [2.79, 8.0, 51.75], [6.45, 7.81, 51.52], [0.41, 9.84, 51.58], [0.43, 7.24, 50.11], [5.03, 9.0, 50.32], [0.46, 9.65, 48.79], [4.0, 9.54, 48.85], [2.85, 8.11, 48.85], [5.1, 8.94, 47.43], [0.43, 7.25, 47.41], [2.82, 7.95, 46.01], [6.35, 7.84, 46.01], [0.5, 9.79, 46.01], [0.43, 7.25, 44.62], [5.1, 8.94, 44.59], [0.48, 9.63, 43.2], [4.01, 9.53, 43.2], [2.84, 8.1, 43.2], [5.1, 8.94, 41.8], [0.43, 7.25, 41.78], [2.82, 7.95, 40.38], [6.35, 7.84, 40.38], [0.5, 9.79, 40.38], [0.45, 7.25, 38.99], [5.1, 8.91, 38.87], [0.44, 9.66, 37.63], [3.97, 9.54, 37.54], [2.83, 8.1, 37.53], [5.0, 8.96, 36.03], [0.5, 7.29, 36.13], [2.83, 7.87, 34.61], [6.38, 7.95, 34.87], [0.22, 9.99, 34.9], [0.41, 7.85, 33.38], [5.16, 3.85, 52.78], [0.45, 4.64, 51.75], [4.11, 4.44, 51.52], [5.08, 6.47, 51.58], [5.1, 3.88, 50.11], [2.7, 5.64, 50.32], [5.13, 6.28, 48.79], [1.67, 6.17, 48.85], [0.51, 4.74, 48.85], [2.77, 5.57, 47.43], [5.1, 3.88, 47.41], [0.48, 4.58, 46.01], [4.01, 4.47, 46.01], [5.18, 6.42, 46.01], [5.1, 3.88, 44.62], [2.77, 5.57, 44.59], [5.16, 6.27, 43.2], [1.68, 6.16, 43.2], [0.5, 4.74, 43.2], [2.77, 5.57, 41.8], [5.1, 3.88, 41.78], [0.48, 4.58, 40.38], [4.01, 4.47, 40.38], [5.18, 6.42, 40.38], [5.12, 3.84, 39.01], [2.82, 5.55, 38.91], [5.14, 6.28, 37.59], [1.71, 6.21, 37.57], [0.52, 4.81, 37.57], [2.75, 5.61, 36.08], [5.07, 3.92, 36.3], [0.37, 4.73, 34.89], [4.01, 4.36, 34.82], [5.21, 6.55, 34.73], [5.19, 3.76, 33.63]], "relaxed_positions_A": [[3.63, 2.98, 7.7], [4.43, 6.13, 8.02], [6.03, 0.99, 7.94], [1.07, 0.02, 9.37], [2.44, 4.94, 9.31], [1.06, 2.72, 9.54], [2.29, 7.78, 9.52], [3.54, 0.64, 9.87], [6.98, 5.75, 9.71], [6.0, 8.73, 10.29], [4.6, 3.76, 10.54], [5.91, 1.49, 10.82], [4.61, 6.53, 10.78], [2.35, 5.33, 11.95], [1.09, 0.24, 11.99], [3.52, 8.26, 12.45], [0.01, 3.19, 12.5], [4.59, 1.06, 13.03], [5.92, 6.11, 13.03], [1.09, 4.87, 14.22], [2.41, 9.92, 14.22], [1.09, 7.62, 14.6], [2.42, 2.57, 14.6], [3.5, 5.63, 15.01], [0.0, 0.58, 15.01], [5.92, 3.63, 15.42], [4.59, 8.68, 15.42], [5.92, 6.38, 15.79], [4.6, 1.33, 15.79], [2.42, 0.09, 16.99], [1.09, 5.14, 16.99], [3.5, 3.01, 17.53], [0.0, 8.06, 17.53], [4.59, 5.92, 18.08], [5.92, 0.87, 18.08], [1.09, 9.73, 19.27], [2.41, 4.68, 19.27], [1.09, 2.38, 19.65], [2.42, 7.43, 19.65], [3.5, 0.38, 20.06], [0.0, 5.44, 20.06], [5.92, 8.49, 20.47], [4.59, 3.44, 20.47], [5.92, 1.14, 20.84], [4.6, 6.19, 20.84], [2.42, 4.95, 22.03], [1.09, 10.0, 22.03], [3.5, 7.87, 22.58], [0.0, 2.81, 22.58], [4.59, 0.68, 23.13], [5.92, 5.73, 23.13], [1.09, 4.49, 24.32], [2.41, 9.54, 24.32], [1.09, 7.24, 24.69], [2.42, 2.19, 24.69], [3.5, 5.24, 25.1], [0.0, 0.19, 25.1], [5.92, 3.25, 25.51], [4.59, 8.3, 25.51], [5.92, 6.0, 25.89], [4.6, 0.95, 25.89], [2.44, 9.81, 27.12], [1.07, 4.76, 27.08], [3.55, 2.62, 27.63], [0.05, 7.66, 27.68], [4.59, 5.56, 28.12], [5.85, 0.41, 28.17], [1.11, 9.38, 29.4], [2.43, 4.34, 29.32], [1.11, 2.0, 29.46], [2.48, 7.17, 29.89], [3.45, 0.05, 30.45], [0.05, 5.19, 30.19], [5.76, 8.13, 30.6], [4.55, 3.04, 30.52], [5.93, 0.79, 30.81], [4.58, 5.76, 30.73], [2.49, 4.78, 32.08], [0.84, 9.62, 32.13], [7.06, 2.8, 32.13], [2.78, 0.5, 52.77], [5.09, 1.29, 51.74], [1.74, 1.09, 51.51], [2.71, 3.13, 51.58], [2.72, 0.53, 50.1], [0.32, 2.29, 50.31], [2.75, 2.94, 48.78], [6.3, 2.82, 48.84], [5.14, 1.39, 48.84], [0.39, 2.22, 47.42], [2.73, 0.54, 47.4], [5.12, 1.23, 46.0], [1.64, 1.13, 46.0], [2.8, 3.07, 46.0], [2.73, 0.54, 44.61], [0.39, 2.22, 44.58], [2.78, 2.92, 43.19], [6.31, 2.81, 43.19], [5.14, 1.39, 43.19], [0.39, 2.22, 41.79], [2.73, 0.54, 41.77], [5.12, 1.23, 40.37], [1.64, 1.13, 40.37], [2.8, 3.07, 40.37], [2.75, 0.5, 39.0], [0.39, 2.18, 38.91], [2.74, 2.93, 37.6], [6.23, 2.8, 37.52], [5.11, 1.35, 37.51], [0.34, 2.32, 36.09], [2.67, 0.48, 36.21], [4.89, 1.18, 34.43], [1.56, 1.1, 34.91], [2.8, 2.97, 34.85], [2.4, 0.32, 33.47], [0.44, 7.24, 52.77], [2.75, 8.03, 51.74], [6.41, 7.83, 51.51], [0.37, 9.86, 51.58], [0.39, 7.26, 50.1], [4.99, 9.02, 50.31], [0.42, 9.67, 48.78], [3.96, 9.56, 48.84], [2.81, 8.13, 48.84], [5.06, 8.96, 47.42], [0.39, 7.27, 47.4], [2.78, 7.97, 46.0], [6.31, 7.86, 46.0], [0.46, 9.81, 46.0], [0.39, 7.27, 44.61], [5.06, 8.96, 44.58], [0.44, 9.65, 43.19], [3.97, 9.55, 43.19], [2.8, 8.12, 43.19], [5.06, 8.96, 41.79], [0.39, 7.27, 41.77], [2.78, 7.97, 40.37], [6.31, 7.86, 40.37], [0.46, 9.81, 40.37], [0.42, 7.27, 39.0], [5.08, 8.93, 38.89], [0.42, 9.68, 37.63], [3.95, 9.55, 37.53], [2.8, 8.11, 37.55], [4.98, 8.96, 36.04], [0.49, 7.29, 36.16], [2.83, 7.86, 34.62], [6.38, 7.95, 34.89], [0.21, 9.97, 34.96], [0.42, 7.84, 33.41], [5.12, 3.87, 52.77], [0.41, 4.66, 51.74], [4.07, 4.46, 51.51], [5.04, 6.49, 51.58], [5.06, 3.9, 50.1], [2.66, 5.66, 50.31], [5.09, 6.31, 48.78], [1.63, 6.19, 48.84], [0.47, 4.76, 48.84], [2.73, 5.59, 47.42], [5.06, 3.9, 47.4], [0.44, 4.6, 46.0], [3.97, 4.49, 46.0], [5.14, 6.44, 46.0], [5.06, 3.9, 44.61], [2.73, 5.59, 44.58], [5.12, 6.29, 43.19], [1.64, 6.18, 43.19], [0.46, 4.76, 43.19], [2.73, 5.59, 41.79], [5.06, 3.9, 41.77], [0.44, 4.6, 40.37], [3.97, 4.49, 40.37], [5.14, 6.44, 40.37], [5.09, 3.86, 39.03], [2.78, 5.57, 38.94], [5.12, 6.29, 37.58], [1.69, 6.21, 37.57], [0.49, 4.81, 37.58], [2.73, 5.6, 36.13], [5.05, 3.93, 36.34], [0.37, 4.73, 34.86], [4.01, 4.36, 34.81], [5.21, 6.53, 34.75], [5.21, 3.72, 33.7]], "largest_force_eV_per_A": 0.042}, "notes_on_the_results": {"warnings": ["Alone, the slab of RuIn₃ has states deep in its gap, as a face that isn't fully reconstructed does. Its bare levels, the dipole and the work may therefore be far from a real surface's, and so may the line-up where the crystals hardly bond.", "In the slab of BaTiO₃, the elements' potentials have shifted from the bulk's by amounts that differ by 0.49 eV, and their mean places its edges.", "BaTiO₃'s bare levels, and so the dipole, are those of its partly filled plane, and may be far from a real surface's. So may the line-up, where the crystals hardly bond.", "In r²SCAN's narrower gaps the two crystals' bands overlap, so charge that passes between them may make the offsets too small."]}, "run_times": ["structure search with the learned potential PET-MAD and D3 (185 atoms): 447 s on 16 vCPUs (Intel Xeon).", "r²SCAN+rVV10 potentials and edges of a bulk crystal in our DFT code, 2 runs (5 to 16 atoms): 7 to 17 s each on 16 vCPUs (AMD EPYC, Intel Xeon).", "HSE06 band edges of a bulk crystal in our DFT code (16 atoms): 5 s on 60 vCPUs (AMD EPYC).", "HSE06 band edges of a bulk crystal in our DFT code (5 atoms): 19 s on 16 vCPUs (Intel Xeon).", "r²SCAN+rVV10 relaxation of a slab in our DFT code, 7 runs (80 to 185 atoms): 98 to 2,071 s each on 16 vCPUs (Intel Xeon).", "r²SCAN+rVV10 single point of a slab in our DFT code, 7 runs (80 to 185 atoms): 68 to 912 s each on 16 vCPUs (AMD EPYC, Intel Xeon)."]}